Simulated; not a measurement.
{"formula": "NaBa3TaS6", "space_group": "R-3c", "property": "band gap", "method": {"name": "HSE06, without phonons or spin–orbit coupling, but for the values that name the coupling", "program": "dft", "known_error": "In our tests on 150 semiconductors to which it gave 1 to 4 eV, HSE06 missed the measured gap by 0.3 eV on average, and was up to about 1 eV too narrow in ionic ones."}, "notes": ["The change that spin–orbit coupling makes to the gap is from HSE06 made self-consistent with it.", "In our tests on 16 gaps under 4 eV, HSE06 with the coupling was 0.2 eV narrower than measured on average, and it can be 1 eV narrower in an ionic crystal.", "Coordinates of k are in the reciprocal axes of the conventional cell."], "values": {"band_gap_eV": 2.19, "gap_type": "indirect, but nearly direct", "valence_top_at": "zone-boundary point k = (0.5, 0.5, 0)", "conduction_bottom_at": "Γ", "least_direct_gap_eV": 2.2, "least_direct_gap_at": "Γ", "band_gap_with_spin_orbit_eV": 2.02, "gap_type_with_spin_orbit": "direct, or nearly so", "least_direct_gap_with_spin_orbit_eV": 2.02}, "structure": {"cell": {"a": 11.891, "c": 14.07}, "sites": [["Na", "6a", 0, 0, 0.25], ["Ba", "18e", 0.3702, 0, 0.25], ["Ta", "6b", 0, 0, 0], ["S", "36f", 0.0242, 0.1789, 0.397]], "relaxed_in": "r²SCAN+rVV10", "starting_structure": "a guess, made by putting other elements into another crystal's structure, and relaxing or resizing it with learned potentials"}, "ground_state": {"method": "r²SCAN+rVV10", "program": "dft", "energy_above_hull_meV_per_atom": 0, "band_gap_eV": 1.63, "band_gap_with_spin_orbit_eV": 1.49, "magnetic_order": "none"}, "run_times": {"this_property": ["HSE06 single point with band energies (22 atoms, 3×3×3 k-mesh, bands at 3 k-points): 58 s on 16 vCPUs (Intel Xeon).", "HSE06 single point (22 atoms, 2×2×2 k-mesh): 9 s on 16 vCPUs (AMD EPYC).", "HSE06+SOC single point (22 atoms, 2×2×2 k-mesh): 61 s on 16 vCPUs (Intel Xeon).", "Together these used 34 vCPU-minutes."]}}